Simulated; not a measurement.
{"material": "amorphous Al₆₃Si₃₇ oxynitride with 21% N", "family": "silicate, aluminate and oxynitride glasses", "design": {"Al": 63, "Mg": 0, "Sr": 0, "La": 0, "Y": 0, "Sc": 0, "Ta": 0, "Ti": 0, "nitrogen": 21}, "nominal_atomic_percent": {"Al": 24.95, "Si": 14.65, "O": 47.71, "N": 12.68}, "method": "One small cell of this glass, which a learned potential quenched from the melt. r²SCAN in the DFT code relaxed the atoms without spin, in a cell whose volume the potential had set, and HSE06 was run on the result. A gap lies between a cell's highest filled and lowest empty levels at Γ, so tail and defect states count. The formation energy is from the elements' crystals and O₂ and N₂ molecules, with no correction. The quench is many orders of magnitude faster than any real melt's, and the glass has no hydrogen or pores, so a deposited film may be denser or lighter. This composition may crystallise, unmix or lose nitrogen when it is really melted.", "check_against_measurements": "None of these values has been checked against measurements.", "atoms_in_the_cell": {"Al": 20, "N": 10, "O": 39, "Si": 12}, "shows_crystalline_order": false, "formation_energy_ev_per_atom": -2.604, "r2scan_gap_ev": 3.409, "hse06_gap_ev": 4.325, "relaxation": {"converged": true, "steps": 6, "energy_change_ev": -0.099, "largest_force_left_ev_per_angstrom": 0.046}, "structure_from_the_learned_potential": {"cubic_cell_side_angstrom": 9.914, "positions_angstrom": {"Al": [[0.298, 0.961, 2.833], [3.025, 5.921, 3.749], [7.869, 3.154, 8.257], [9.385, 7.786, 8.17], [8.863, 5.581, 0.238], [4.044, 7.478, 8.754], [5.142, 9.126, 3.659], [4.598, 2.023, 4.556], [3.249, 1.008, 1.688], [1.397, 2.696, 5.524], [4.79, 9.466, 6.696], [2.318, 3.376, 3.161], [2.738, 5.174, 6.954], [2.316, 3.136, 9.831], [8.12, 3.332, 2.297], [0.679, 7.932, 4.286], [7.213, 3.969, 5.258], [9.554, 4.812, 7.194], [2.598, 8.426, 1.905], [1.744, 6.416, 9.56]], "N": [[8.655, 1.566, 2.05], [3.773, 4.607, 2.805], [0.643, 9.19, 8.003], [2.374, 6.799, 7.84], [5.87, 0.542, 7.871], [6.682, 5.737, 5.416], [6.825, 9.847, 3.353], [9.169, 4.8, 1.801], [9.335, 6.577, 4.209], [9.058, 6.529, 6.918]], "O": [[3.633, 3.946, 7.87], [1.634, 0.018, 2.042], [8.599, 1.393, 8.296], [2.886, 7.569, 0.4], [6.252, 3.593, 8.592], [3.851, 0.839, 0.027], [3.051, 2.789, 4.892], [4.289, 3.572, 0.374], [4.451, 2.057, 2.699], [1.714, 8.296, 5.633], [7.907, 0.526, 5.993], [9.555, 9.477, 3.98], [7.83, 8.913, 1.053], [9.02, 4.336, 8.878], [1.217, 4.278, 6.489], [4.864, 5.933, 8.991], [6.374, 0.97, 0.66], [4.847, 7.423, 4.065], [3.715, 5.756, 5.501], [6.426, 3.688, 1.983], [2.222, 2.507, 1.586], [6.014, 2.803, 5.026], [1.355, 4.847, 3.695], [0.779, 1.49, 6.53], [0.052, 6.91, 9.624], [3.385, 9.117, 7.706], [8.534, 3.952, 4.02], [7.825, 8.754, 8.372], [1.772, 4.746, 9.75], [7.551, 8.18, 5.282], [5.476, 8.545, 9.605], [1.31, 1.914, 9.042], [4.027, 9.37, 2.342], [0.934, 2.25, 3.848], [2.044, 7.361, 3.188], [8.315, 3.634, 6.612], [5.172, 7.711, 6.698], [4.605, 0.255, 5.073], [7.405, 6.564, 9.865]], "Si": [[5.22, 6.619, 5.461], [0.522, 0.994, 8.016], [7.513, 0.328, 7.553], [5.311, 0.394, 9.498], [4.867, 4.336, 8.889], [8.157, 6.68, 5.48], [1.962, 8.388, 7.218], [9.622, 5.13, 3.376], [7.094, 8.101, 9.805], [7.436, 0.432, 1.815], [4.831, 3.62, 1.999], [7.968, 9.574, 4.584]]}}, "structure_relaxed_by_dft": {"cubic_cell_side_angstrom": 9.914, "positions_angstrom": {"Al": [[0.299, 0.979, 2.811], [2.976, 5.877, 3.733], [7.881, 3.168, 8.25], [9.392, 7.775, 8.182], [8.9, 5.577, 0.239], [4.083, 7.443, 8.712], [5.165, 9.141, 3.656], [4.599, 2.053, 4.568], [3.253, 0.998, 1.711], [1.392, 2.685, 5.537], [4.772, 9.476, 6.688], [2.292, 3.372, 3.169], [2.761, 5.161, 6.924], [2.27, 3.121, 9.88], [8.113, 3.352, 2.294], [0.676, 7.943, 4.285], [7.204, 3.982, 5.259], [9.569, 4.818, 7.2], [2.614, 8.404, 1.897], [1.783, 6.403, 9.54]], "N": [[8.662, 1.582, 2.017], [3.742, 4.584, 2.786], [0.648, 9.178, 8.009], [2.406, 6.794, 7.817], [5.854, 0.56, 7.873], [6.685, 5.751, 5.428], [6.841, 9.86, 3.35], [9.183, 4.795, 1.8], [9.316, 6.6, 4.207], [9.062, 6.534, 6.922]], "O": [[3.705, 3.952, 7.794], [1.643, 9.909, 2.063], [8.593, 1.392, 8.296], [2.904, 7.566, 0.383], [6.278, 3.586, 8.63], [3.825, 0.815, 0.032], [3.039, 2.798, 4.893], [4.263, 3.529, 0.356], [4.442, 2.053, 2.703], [1.717, 8.328, 5.62], [7.887, 0.552, 5.996], [9.548, 9.499, 3.987], [7.827, 8.909, 1.06], [9.038, 4.333, 8.872], [1.227, 4.277, 6.492], [4.862, 5.905, 9.03], [6.335, 0.961, 0.69], [4.9, 7.465, 4.094], [3.718, 5.764, 5.465], [6.413, 3.693, 1.98], [2.181, 2.468, 1.613], [6.008, 2.823, 5.039], [1.333, 4.841, 3.71], [0.784, 1.468, 6.537], [0.09, 6.896, 9.623], [3.364, 9.155, 7.693], [8.522, 3.97, 4.018], [7.827, 8.758, 8.363], [1.786, 4.737, 9.747], [7.552, 8.208, 5.324], [5.484, 8.539, 9.609], [1.281, 1.916, 9.055], [4.044, 9.355, 2.334], [0.909, 2.258, 3.859], [2.04, 7.347, 3.179], [8.32, 3.651, 6.61], [5.13, 7.698, 6.729], [4.624, 0.273, 5.069], [7.444, 6.565, 9.829]], "Si": [[5.222, 6.622, 5.458], [0.516, 0.979, 8.024], [7.501, 0.334, 7.556], [5.293, 0.388, 9.506], [4.865, 4.305, 8.886], [8.148, 6.703, 5.492], [1.967, 8.386, 7.205], [9.598, 5.148, 3.382], [7.097, 8.09, 9.798], [7.445, 0.44, 1.807], [4.819, 3.608, 1.988], [7.967, 9.581, 4.589]]}}, "run_times": ["a learned potential's quench at 7 K/ps in LAMMPS, 4 melts to a run, 4 runs (399 atoms): 5,958 to 5,985 s each on 4 vCPUs (AMD EPYC).", "a learned potential's quench of 6 small cells in LAMMPS (81 atoms): 235 s on 4 vCPUs (AMD EPYC).", "r²SCAN relaxation, 6 runs (78 to 83 atoms): 18 to 45 s each on 16 vCPUs (AMD EPYC).", "r²SCAN single point, 6 runs (78 to 83 atoms): 7 to 15 s each on 16 vCPUs (AMD EPYC, Intel Xeon).", "HSE06 single point, 6 runs (78 to 83 atoms): 12 to 22 s each on 16 vCPUs (AMD EPYC, Intel Xeon)."]}